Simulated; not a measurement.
{"series": "Selective deposition: MoO₂Cl₂ [dichlorodioxomolybdenum] on a layer of each inhibitor on hydroxylated monoclinic ZrO₂(-111), with 4.5 bridging OH per nm²", "what_changes": "the inhibitor", "about": "These values are gathered from the members' own records, and the series may have further members that aren't given here. A pair of members is compared in the methods that have both. The methods disagree on it if two put it in opposite orders, each by more than any stated margin, and it's otherwise too close to tell if one is within that margin. Signs are counted likewise. A percentage is null where the mean size is within the margin. Agreement between methods doesn't show that they're right.", "quantities": [{"quantity": "the whole precursor's adsorption energy on the full layer, in eV", "methods_and_checks": ["Plane-wave PAW DFT on slabs in the DFT code. Learned potentials proposed the structures, r²SCAN+rVV10 converged them, and any other method is a single point on those. Energies have no zero-point terms. Each member has the fastest of its searched reactions, by transition-state theory at 250 °C and 10 Pa, so the sort can change along the series. A product can fall back until its by-product leaves, or until a further step uses it up, which is assumed to take a second. An H atom that splits off an arriving molecule on a metal is assumed not to return. The layer is one packing in a small periodic cell, on an ideal slab, and a missing molecule repeats in every cell. A real layer has a range of gaps, and boundaries and dirt, and can spread aside to make room. A co-reactant can also change it, as by hydrolysing a silane's remaining ligands. So these numbers don't say whether a real film grows. No barrier in a layer has been checked against a measurement. Forty cases on layers were searched again, from another seed and with twice the effort. In r²SCAN+rVV10, 76 bound states moved by 0.06 eV on average (5% of the binding), and three were lower by 0.2 to 0.9 eV. 126 reactions' tops moved by 0.15 eV (13% of their mean distance from the gas's level): 12 were lower by 0.2 to 1.3 eV, and 14 higher by 0.2 to 1.0. So the fastest rate at 250 °C moved over a hundredfold on 17 of 75 faces. Both searches share their potentials and their rules for sites, and can miss the same path. These are calculated steps on ideal slabs, and no forecast of whether or where a film grows, even where the methods agree. A rule that we built on such steps called 22 of 50 published cases of selective deposition rightly (44%), where always saying “no selectivity” gets 25."], "members": [{"member": "AcOH [acetic acid]", "r²SCAN+rVV10": -1.9, "rev-vdW-DF2": -1.36, "optB88-vdW": -1.61, "HSE06-D3(BJ)": -2.0, "ωB97M-V": -2.04}, {"member": "BuPO₃H₂ [butylphosphonic acid]", "r²SCAN+rVV10": -0.52, "rev-vdW-DF2": -0.44, "optB88-vdW": -0.66, "HSE06-D3(BJ)": -0.61, "ωB97M-V": -0.56}, {"member": "BuSH [butanethiol]", "r²SCAN+rVV10": -2.13, "rev-vdW-DF2": -1.84, "optB88-vdW": -2.03, "HSE06-D3(BJ)": -2.33, "ωB97M-V": -2.18}, {"member": "EtOH [ethanol]", "r²SCAN+rVV10": -1.98, "rev-vdW-DF2": -1.45, "optB88-vdW": -1.68, "HSE06-D3(BJ)": -2.08, "ωB97M-V": -2.13}, {"member": "Si(nPr)(OMe)₃ [trimethoxy(propyl)silane]", "r²SCAN+rVV10": -0.37, "rev-vdW-DF2": -0.19, "optB88-vdW": -0.38, "HSE06-D3(BJ)": -0.5, "ωB97M-V": -0.42}, {"member": "SiMe₂(NMe₂)₂ [bis(dimethylamino)dimethylsilane]", "r²SCAN+rVV10": -0.35, "rev-vdW-DF2": -0.29, "optB88-vdW": -0.43, "HSE06-D3(BJ)": -0.46}, {"member": "SiMe₃(NMe₂) [(dimethylamino)trimethylsilane]", "r²SCAN+rVV10": -0.29, "rev-vdW-DF2": -0.25, "optB88-vdW": -0.38, "HSE06-D3(BJ)": -0.41, "ωB97M-V": -0.31}, {"member": "aniline", "r²SCAN+rVV10": -2.2, "rev-vdW-DF2": -1.83, "optB88-vdW": -2.0, "HSE06-D3(BJ)": -2.31}, {"member": "butanal", "note": "It binds more strongly beyond a barrier to its entry.", "r²SCAN+rVV10": -1.43, "rev-vdW-DF2": -1.07, "optB88-vdW": -1.3, "HSE06-D3(BJ)": -1.44, "ωB97M-V": -1.42}]}, {"quantity": "the energy of the fastest reaction's top on the full layer, from the reactants, in eV", "methods_and_checks": ["Plane-wave PAW DFT on slabs in the DFT code. Learned potentials proposed the structures, r²SCAN+rVV10 converged them, and any other method is a single point on those. Energies have no zero-point terms. Each member has the fastest of its searched reactions, by transition-state theory at 250 °C and 10 Pa, so the sort can change along the series. A product can fall back until its by-product leaves, or until a further step uses it up, which is assumed to take a second. An H atom that splits off an arriving molecule on a metal is assumed not to return. The layer is one packing in a small periodic cell, on an ideal slab, and a missing molecule repeats in every cell. A real layer has a range of gaps, and boundaries and dirt, and can spread aside to make room. A co-reactant can also change it, as by hydrolysing a silane's remaining ligands. So these numbers don't say whether a real film grows. No barrier in a layer has been checked against a measurement. Forty cases on layers were searched again, from another seed and with twice the effort. In r²SCAN+rVV10, 76 bound states moved by 0.06 eV on average (5% of the binding), and three were lower by 0.2 to 0.9 eV. 126 reactions' tops moved by 0.15 eV (13% of their mean distance from the gas's level): 12 were lower by 0.2 to 1.3 eV, and 14 higher by 0.2 to 1.0. So the fastest rate at 250 °C moved over a hundredfold on 17 of 75 faces. Both searches share their potentials and their rules for sites, and can miss the same path. These are calculated steps on ideal slabs, and no forecast of whether or where a film grows, even where the methods agree. A rule that we built on such steps called 22 of 50 published cases of selective deposition rightly (44%), where always saying “no selectivity” gets 25."], "members": [{"member": "AcOH [acetic acid]", "note": "The layer leaves no site for exchange of its Cl with the face's O–H. The clean face's reaction O–H* + MoO₂Cl₂ → O–MoOCl₂(OH)* wasn't searched here. The clean face's reaction MoO₂Cl₂ → MoO₂Cl* + Cl* wasn't searched here. The products of an attack at the O that anchors the inhibitor, with a ligand going to the face's Zr didn't keep their bonds as DFT relaxed them."}, {"member": "BuPO₃H₂ [butylphosphonic acid]", "note": "[C₄H₁₀O₃P]H* + MoO₂Cl₂ → [C₄H₁₀O₃P]MoO₂Cl* + HCl, where the inhibitor's group is in square brackets. Somewhere on its path other bonds changed too, or an inhibitor was pushed up.", "r²SCAN+rVV10": 0.24, "rev-vdW-DF2": 0.49, "optB88-vdW": 0.24, "HSE06-D3(BJ)": 0.26, "ωB97M-V": 0.22}, {"member": "BuSH [butanethiol]", "note": "MoO₂Cl₂ → its products* (Mo–Cl parted). It's taken to have no barrier, which DFT didn't test."}, {"member": "EtOH [ethanol]", "note": "[C₂H₅O]* + MoO₂Cl₂ → Cl* + [C₂H₅O]MoO₂Cl, where the inhibitor's group is in square brackets. It rises to its products. Somewhere on its path other bonds changed too, or an inhibitor was pushed up."}, {"member": "Si(nPr)(OMe)₃ [trimethoxy(propyl)silane]", "note": "O–H* + MoO₂Cl₂ → O–MoO₂Cl* + HCl. It rises to its products. Somewhere on its path other bonds changed too, or an inhibitor was pushed up."}, {"member": "SiMe₂(NMe₂)₂ [bis(dimethylamino)dimethylsilane]", "note": "O–H* + MoO₂Cl₂ → O–MoO₂Cl* + HCl. Somewhere on its path other bonds changed too, or an inhibitor was pushed up.", "rev-vdW-DF2": 1.73, "optB88-vdW": 1.5, "HSE06-D3(BJ)": 1.25}, {"member": "SiMe₃(NMe₂) [(dimethylamino)trimethylsilane]", "note": "O–[C₃H₉Si]* + MoO₂Cl₂ → O–MoO₂Cl* + [C₃H₉Si]Cl, where the inhibitor's group is in square brackets. Its top is a constrained structure, and no saddle.", "r²SCAN+rVV10": 0.61, "rev-vdW-DF2": 0.86, "optB88-vdW": 0.65, "HSE06-D3(BJ)": 0.44, "ωB97M-V": 0.55}, {"member": "aniline", "note": "O–H* + MoO₂Cl₂ → O–MoO₂Cl* + HCl. Its top is a constrained structure, and no saddle. Somewhere on its path inhibitors have moved across the face, with no barrier calculated for that. Its products apart lie higher still.", "r²SCAN+rVV10": -0.55, "rev-vdW-DF2": -0.35, "optB88-vdW": -0.55, "HSE06-D3(BJ)": -0.71}, {"member": "butanal", "note": "[C₄H₈O]H* + MoO₂Cl₂ → [C₄H₈O]MoO₂Cl* + HCl, where the inhibitor's group is in square brackets.", "r²SCAN+rVV10": -1.15, "rev-vdW-DF2": -0.81, "optB88-vdW": -1.03, "HSE06-D3(BJ)": -1.1, "ωB97M-V": -1.07}]}, {"quantity": "the whole precursor's adsorption energy on the layer with one molecule missing, in eV", "methods_and_checks": ["Plane-wave PAW DFT on slabs in the DFT code. Learned potentials proposed the structures, r²SCAN+rVV10 converged them, and any other method is a single point on those. Energies have no zero-point terms. Each member has the fastest of its searched reactions, by transition-state theory at 250 °C and 10 Pa, so the sort can change along the series. A product can fall back until its by-product leaves, or until a further step uses it up, which is assumed to take a second. An H atom that splits off an arriving molecule on a metal is assumed not to return. The layer is one packing in a small periodic cell, on an ideal slab, and a missing molecule repeats in every cell. A real layer has a range of gaps, and boundaries and dirt, and can spread aside to make room. A co-reactant can also change it, as by hydrolysing a silane's remaining ligands. So these numbers don't say whether a real film grows. No barrier in a layer has been checked against a measurement. Forty cases on layers were searched again, from another seed and with twice the effort. In r²SCAN+rVV10, 76 bound states moved by 0.06 eV on average (5% of the binding), and three were lower by 0.2 to 0.9 eV. 126 reactions' tops moved by 0.15 eV (13% of their mean distance from the gas's level): 12 were lower by 0.2 to 1.3 eV, and 14 higher by 0.2 to 1.0. So the fastest rate at 250 °C moved over a hundredfold on 17 of 75 faces. Both searches share their potentials and their rules for sites, and can miss the same path. These are calculated steps on ideal slabs, and no forecast of whether or where a film grows, even where the methods agree. A rule that we built on such steps called 22 of 50 published cases of selective deposition rightly (44%), where always saying “no selectivity” gets 25."], "members": [{"member": "AcOH [acetic acid]", "r²SCAN+rVV10": -2.14, "rev-vdW-DF2": -1.66, "optB88-vdW": -1.91, "HSE06-D3(BJ)": -2.14, "ωB97M-V": -2.24}, {"member": "BuPO₃H₂ [butylphosphonic acid]", "r²SCAN+rVV10": -1.02, "rev-vdW-DF2": -0.52, "optB88-vdW": -0.75, "HSE06-D3(BJ)": -1.02}, {"member": "BuSH [butanethiol]", "r²SCAN+rVV10": -2.38, "rev-vdW-DF2": -1.99, "optB88-vdW": -2.16, "HSE06-D3(BJ)": -2.61, "ωB97M-V": -2.54}, {"member": "EtOH [ethanol]", "r²SCAN+rVV10": -2.21, "rev-vdW-DF2": -1.69, "optB88-vdW": -1.91, "HSE06-D3(BJ)": -2.33, "ωB97M-V": -2.36}, {"member": "Si(nPr)(OMe)₃ [trimethoxy(propyl)silane]", "r²SCAN+rVV10": -2.51, "rev-vdW-DF2": -2.08, "optB88-vdW": -2.33, "HSE06-D3(BJ)": -2.69, "ωB97M-V": -2.65}, {"member": "SiMe₂(NMe₂)₂ [bis(dimethylamino)dimethylsilane]", "r²SCAN+rVV10": -2.82, "rev-vdW-DF2": -2.34, "optB88-vdW": -2.58, "HSE06-D3(BJ)": -3.01}, {"member": "SiMe₃(NMe₂) [(dimethylamino)trimethylsilane]", "r²SCAN+rVV10": -1.94, "rev-vdW-DF2": -1.67, "optB88-vdW": -1.93, "HSE06-D3(BJ)": -2.25, "ωB97M-V": -1.94}, {"member": "aniline", "r²SCAN+rVV10": -2.16, "rev-vdW-DF2": -1.82, "optB88-vdW": -2.04, "HSE06-D3(BJ)": -2.31}, {"member": "butanal", "r²SCAN+rVV10": -2.22, "rev-vdW-DF2": -1.88, "optB88-vdW": -2.1, "HSE06-D3(BJ)": -2.51}]}, {"quantity": "the energy of the fastest reaction's top on the layer with one molecule missing, from the reactants, in eV", "methods_and_checks": ["Plane-wave PAW DFT on slabs in the DFT code. Learned potentials proposed the structures, r²SCAN+rVV10 converged them, and any other method is a single point on those. Energies have no zero-point terms. Each member has the fastest of its searched reactions, by transition-state theory at 250 °C and 10 Pa, so the sort can change along the series. A product can fall back until its by-product leaves, or until a further step uses it up, which is assumed to take a second. An H atom that splits off an arriving molecule on a metal is assumed not to return. The layer is one packing in a small periodic cell, on an ideal slab, and a missing molecule repeats in every cell. A real layer has a range of gaps, and boundaries and dirt, and can spread aside to make room. A co-reactant can also change it, as by hydrolysing a silane's remaining ligands. So these numbers don't say whether a real film grows. No barrier in a layer has been checked against a measurement. Forty cases on layers were searched again, from another seed and with twice the effort. In r²SCAN+rVV10, 76 bound states moved by 0.06 eV on average (5% of the binding), and three were lower by 0.2 to 0.9 eV. 126 reactions' tops moved by 0.15 eV (13% of their mean distance from the gas's level): 12 were lower by 0.2 to 1.3 eV, and 14 higher by 0.2 to 1.0. So the fastest rate at 250 °C moved over a hundredfold on 17 of 75 faces. Both searches share their potentials and their rules for sites, and can miss the same path. These are calculated steps on ideal slabs, and no forecast of whether or where a film grows, even where the methods agree. A rule that we built on such steps called 22 of 50 published cases of selective deposition rightly (44%), where always saying “no selectivity” gets 25."], "members": [{"member": "AcOH [acetic acid]", "note": "O–H* + MoO₂Cl₂ → O–MoO₂Cl* + HCl.", "r²SCAN+rVV10": -0.81, "rev-vdW-DF2": -0.47, "optB88-vdW": -0.73, "HSE06-D3(BJ)": -0.97, "ωB97M-V": -0.91}, {"member": "BuPO₃H₂ [butylphosphonic acid]", "note": "O–H* + MoO₂Cl₂ → O–MoO₂Cl* + HCl. Its top is a constrained structure, and no saddle. Somewhere on its path other bonds changed too, or an inhibitor was pushed up.", "r²SCAN+rVV10": 0.17, "rev-vdW-DF2": 0.53, "optB88-vdW": 0.28, "HSE06-D3(BJ)": 0.17}, {"member": "BuSH [butanethiol]", "note": "[C₄H₉S]* + MoO₂Cl₂ → Cl* + [C₄H₉S]MoO₂Cl, where the inhibitor's group is in square brackets. It rises to its products."}, {"member": "EtOH [ethanol]", "note": "O–H* + MoO₂Cl₂ → O–MoO₂Cl* + HCl. Somewhere on its path other bonds changed too, or an inhibitor was pushed up.", "r²SCAN+rVV10": -1.92, "rev-vdW-DF2": -1.4, "optB88-vdW": -1.63, "HSE06-D3(BJ)": -1.95, "ωB97M-V": -2.0}, {"member": "Si(nPr)(OMe)₃ [trimethoxy(propyl)silane]", "note": "O–H* + MoO₂Cl₂ → O–MoO₂Cl* + HCl.", "r²SCAN+rVV10": -2.0, "rev-vdW-DF2": -1.64, "optB88-vdW": -1.9, "HSE06-D3(BJ)": -2.1, "ωB97M-V": -1.92}, {"member": "SiMe₂(NMe₂)₂ [bis(dimethylamino)dimethylsilane]", "note": "O–H* + MoO₂Cl₂ → O–MoO₂Cl* + HCl. Its top is a constrained structure, and no saddle.", "r²SCAN+rVV10": -2.19, "rev-vdW-DF2": -1.75, "optB88-vdW": -1.99, "HSE06-D3(BJ)": -2.48}, {"member": "SiMe₃(NMe₂) [(dimethylamino)trimethylsilane]", "note": "O–H* + MoO₂Cl₂ → O–MoO₂Cl* + HCl. Its top is a constrained structure, and no saddle. Somewhere on its path other bonds changed too, or an inhibitor was pushed up. Its products apart lie higher still.", "r²SCAN+rVV10": -2.06, "rev-vdW-DF2": -1.64, "optB88-vdW": -1.87, "HSE06-D3(BJ)": -2.18, "ωB97M-V": -2.04}, {"member": "aniline", "note": "[C₆H₅N]H* + MoO₂Cl₂ → [C₆H₅N]MoO₂Cl* + HCl, where the inhibitor's group is in square brackets. It's taken to have no barrier, which DFT didn't test."}, {"member": "butanal", "note": "O–H* + MoO₂Cl₂ → O–MoO₂Cl* + HCl, where the product has changes beyond this equation (1 more Cl parted from the Mo). Its top is a constrained structure, and no saddle. Somewhere on its path other bonds changed too, or an inhibitor was pushed up. Its products apart lie higher still.", "r²SCAN+rVV10": -1.42, "rev-vdW-DF2": -1.07, "optB88-vdW": -1.29, "HSE06-D3(BJ)": -1.49}]}]}